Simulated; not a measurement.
{"material": "P4/nmm CuMnAs(100) on P6₃/mmc BN(0001)", "family": "metals on semiconductors and insulators", "design": {"substrate": "BN", "film": "CuMnAs", "fit": 1}, "method": "One abrupt interface between two stoichiometric slabs in vacuum, at 0 K, with the film strained to the substrate. Indices are on the axes of each space group's standard setting. Each crystal was relaxed beforehand in r²SCAN+rVV10 in VASP. The learned potential PET-MAD ranked its faces and endings, and with D3 chose the arrangement, and but for magnetic metals and some other magnets set the film's thinning and inner displacements and each slab's far face, which DFT holds as they are. r²SCAN+rVV10 in our DFT code (PAW, 480 eV, dipole correction) relaxed up to 6 Å on each side of the interface, and the same atoms of each slab alone, for up to three pairs of endings. The values are those of the pair with the highest work of separation less the cost of its two cuts, which is the potential's less what the bare slabs gain in DFT. Band edges are those of the unstrained bulk crystals in HSE06, plus any spin–orbit shift from r²SCAN in VASP, lined up by the atoms' potentials in each slab's middle, and followed to the interface along any field there.", "check_against_measurements": {"summary": "The barriers were compared with published measurements on 249 pairs, whatever face was measured and with a pair's two barriers related by its measured gap, and were 0.45 eV off for electrons and 0.53 for holes (root mean square), with the largest misses on wide gaps. Their differences between two substrates under one metal beat predicting none, though for electrons only narrowly without the gaps of over 5 eV, but those between two metals on one substrate didn't: they were 0.44 eV off against 0.38, though 70% of those measured at 0.2 eV or more had the right sign. The works were compared with those of 62 pairs, mostly from liquid drops on ceramics or glass and then raised by 28% (the median by which the solid metals' calculated surface energies exceed their liquids' measured surface tensions), and were 0.76 J/m² too high on average, most of all on nitrides, SiC and diamond, and their differences were worse than predicting none (1.04 against 0.54 J/m²). The dipole is unchecked. Where two metals' barriers were calculated to differ by 0.65 eV or more, the measured difference was typically a third of that, so a ranking of metals is the calculation's, and may not hold in real contacts. The 25 electron barriers that were calculated at 0.6 eV or less, with 1.5 eV or more for holes, were 0.5 eV too low on average. About a fifth of the library was added after this comparison: most of its magnets, ordered alloys and semimetals, every crystal of over 24 atoms, and those with Pr, Nd or a noble gas. Eleven electron barriers with those metals, seven of them Cr's, were then 0.77 eV off, or 0.43 without Cr on BN, which was 2.2 eV too low. Three more were stopped unfinished.", "properties": {"electron barrier": {"bar": "missed, with an error in a change of substrate of 0.63 eV, against a bar of 0.40 and 1.31 for predicting no change", "least_change_taken_as_resolved": "0.65 eV"}, "hole barrier": {"bar": "missed, with an error in a change of substrate of 0.80 eV, against a bar of 0.40 and 1.71 for predicting no change", "least_change_taken_as_resolved": "0.8 eV"}}, "failed": {"a barrier's change between two metals on one substrate": "an error of 0.44 eV, against a bar of 0.40 and 0.38 for predicting no change", "work of separation": "an error in a change of 1.04 J/m², against a bar of 0.45 and 0.54 for predicting no change"}}, "known_limit": "Against measurements of liquid metals on crystals with a gap, this method's works of separation did worse than predicting no change. They are those of ideal, clean faces, and can be many times the measured ones, above all on diamond, SiC and nitrides.", "warnings": ["r²SCAN often makes a magnetic metal's moments too large, as it may CuMnAs's.", "Nothing tests how far the two crystals would react in time, or whether this interface could be grown. Other faces, endings or oxygen contents can give very different values."], "substrate": {"formula": "BN", "space_group": "P6_3/mmc", "lattice_lengths_A": [2.502, 2.502, 6.471], "face": "(0001)", "cells_in_the_ending": 1, "outer_planes_before_relaxing": "BN, BN at 3.2 Å", "on_the_relaxed_bare_face": "each element's outermost atom lies at a depth of 0.0 Å for B and 0.0 Å for N", "hse06_gap_eV": 5.52, "r2scan_rvv10_gap_without_spin_orbit_coupling_eV": 4.72, "spin_orbit_coupling_included": false, "bare_ionisation_energy_eV": 6.58, "bare_electron_affinity_eV": 1.07}, "film": {"formula": "CuMnAs", "space_group": "P4/nmm", "lattice_lengths_A": [3.777, 3.777, 6.269], "face": "(100)", "cells_in_the_ending": 1, "outer_planes_before_relaxing": "CuMnAs, CuMnAs at 1.9 Å", "on_the_relaxed_bare_face": "each element's outermost atom lies at a depth of 0.0 Å for As, 0.3 Å for Cu and 0.4 Å for Mn", "space_group_note": "The group is that without the spins. The cell was relaxed in a magnetic order of lower symmetry.", "note": "The lattice lengths are the unstrained crystal's, and the bare levels the strained film's.", "bare_work_function_eV": 4.14}, "fit": "2 cells of CuMnAs(100) on 9 of BN(0001), with [01-1] along [11-20], in 48.8 Å² and 150 atoms; the film is strained by +3.7% and −0.6% in the plane and −1.7% along its normal", "values": {"electron_barrier_eV": 2.43, "hole_barrier_eV": 3.09, "work_of_separation_J_per_m2": 0.35, "shortest_distance_across_A": 3.21, "interface_dipole_eV": 0.65}, "standard_errors": {}, "definitions": {"electron_barrier_eV": "The substrate's conduction edge less the Fermi level.", "hole_barrier_eV": "The Fermi level less the substrate's valence edge.", "work_of_separation_J_per_m2": "The energy to part the interface into two relaxed slabs, with the film still strained.", "shortest_distance_across_A": "The shortest distance between an atom of the substrate and one of the film.", "interface_dipole_eV": "How far joining raises the film's levels against the substrate's, from where a common vacuum level puts them."}, "search": ["the learned potential PET-MAD, with D3's dispersion, relaxed 32 placings, and has a work of separation of 0.40 J/m² for this one", "BN ends, before relaxing and in one cell of its face, in BN, BN at 3.2 Å", "CuMnAs ends, before relaxing and in one cell of its face, in CuMnAs, CuMnAs at 1.9 Å", "the potential has no spin, and was given Ti in place of Mn", "in the search, magnetic CuMnAs kept its bulk's structure throughout"], "other_endings": [], "bonding": "shortest distance across 3.21 Å (Mn–N, the film's atom first); contacts within 1.17 times their covalent radii and 0.7 Å of both atoms' shortest: none", "magnetism": ["bulk CuMnAs is antiferromagnetic, with 4.0 µB on Mn, which came lowest from 8 collinear starts in VASP's r²SCAN before it was relaxed, by 18 meV for each magnetic atom; longer and non-collinear orders weren't tried, and the real crystal's may differ", "in our DFT code's spheres, which differ from VASP's, its magnetic atoms nearest the interface have 4.0 µB on Mn, against 4.1 µB on Mn at the bare face; inside the slab they have 4.0 µB on Mn", "CuMnAs's cells are counted as magnetic ones, and its slab's moments needn't cancel", "with spins started as in the bulk, the joined cell has −10.1 µB, and its parts −10.2"], "moments_of_the_structures_atoms_bohr_magnetons": [-0.0, -0.0, -0.0, 0.0, 0.0, 0.0, 0.0, 0.0, 0.0, -0.0, 0.0, -0.0, -0.0, 0.0, -0.0, -0.0, 0.0, 0.0, -0.0, 0.0, 0.0, 0.0, 0.0, 0.0, -0.0, -0.0, 0.0, 0.0, 0.0, 0.0, 0.0, -0.0, 0.0, -0.0, -0.0, -0.0, -0.0, -0.0, 0.0, -0.0, 0.0, -0.0, -0.0, -0.0, 0.0, -0.0, 0.0, -0.0, -0.0, -0.0, 0.0, -0.0, -0.0, 0.0, 0.0, 0.0, 0.0, -0.0, 0.0, -0.0, 0.0, -0.0, 0.0, -0.0, 0.0, 0.0, 0.0, 0.0, 0.0, 0.0, 0.0, -0.0, 0.0, 0.0, -0.0, -0.0, -0.0, 0.0, 0.0, 0.0, 0.0, 0.0, 0.0, -0.0, -0.0, -0.0, -0.0, -0.0, 0.0, 0.0, 0.0, -0.0, 0.0, -0.0, -0.0, -0.0, -0.0, -0.0, -0.0, -0.0, 0.0, 0.0, -0.0, 0.0, -0.0, 0.0, -0.0, 0.0, -4.2, -0.01, -0.07, 3.94, -0.01, -0.0, -3.99, -0.0, -0.02, 3.98, -0.01, -0.01, -3.96, -0.01, -0.02, 3.93, -0.01, -0.0, -4.05, -0.01, -0.04, -4.2, -0.02, -0.07, 3.94, -0.01, -0.01, -3.99, -0.0, -0.02, 3.98, -0.01, -0.0, -3.96, -0.0, -0.02, 3.91, -0.01, 0.01, -4.05, -0.0, -0.04], "structure": {"cell_A": [[7.507, 0.0, 0.0], [-3.753, 6.501, 0.0], [0.0, 0.0, 44.8]], "symbols": "B N B N B N B N B N B N B N B N B N B N B N B N B N B N B N B N B N B N B N B N B N B N B N B N B N B N B N B N B N B N B N B N B N B N B N B N B N B N B N B N B N B N B N B N B N B N B N B N B N B N B N B N B N B N Mn Cu As Mn Cu As Mn Cu As Mn Cu As Mn Cu As Mn Cu As Mn Cu As Mn Cu As Mn Cu As Mn Cu As Mn Cu As Mn Cu As Mn Cu As Mn Cu As", "substrate_atoms": 108, "positions_from_the_learned_potential_A": [[0.02, 1.44, 7.12], [1.27, 0.72, 7.12], [1.24, 0.71, 10.45], [-0.01, 1.44, 10.45], [0.0, 1.44, 13.82], [1.25, 0.72, 13.82], [1.25, 0.72, 17.05], [0.0, 1.44, 17.05], [0.0, 1.44, 20.4], [1.25, 0.72, 20.4], [1.22, 0.73, 23.86], [-0.02, 1.44, 23.64], [-1.23, 3.61, 7.12], [0.02, 2.89, 7.12], [-0.01, 2.88, 10.45], [-1.26, 3.6, 10.45], [-1.25, 3.61, 13.82], [0.0, 2.89, 13.82], [0.0, 2.89, 17.05], [-1.25, 3.61, 17.05], [-1.25, 3.61, 20.39], [0.0, 2.89, 20.39], [-0.03, 2.89, 23.63], [-1.28, 3.62, 23.71], [-2.49, 5.78, 7.12], [-1.23, 5.06, 7.12], [-1.26, 5.05, 10.45], [-2.51, 5.77, 10.45], [-2.5, 5.78, 13.82], [-1.25, 5.06, 13.82], [-1.25, 5.06, 17.05], [-2.5, 5.78, 17.05], [-2.5, 5.78, 20.4], [-1.25, 5.05, 20.39], [-1.26, 5.06, 23.83], [-2.5, 5.8, 24.17], [2.52, 1.44, 7.12], [3.77, 0.72, 7.12], [3.74, 0.71, 10.45], [2.49, 1.44, 10.45], [2.5, 1.44, 13.82], [3.75, 0.72, 13.82], [3.75, 0.72, 17.05], [2.5, 1.44, 17.05], [2.51, 1.44, 20.4], [3.76, 0.72, 20.39], [3.74, 0.72, 23.62], [2.49, 1.44, 23.8], [1.27, 3.61, 7.12], [2.52, 2.89, 7.12], [2.49, 2.88, 10.45], [1.24, 3.6, 10.45], [1.25, 3.61, 13.82], [2.5, 2.89, 13.82], [2.5, 2.89, 17.05], [1.25, 3.61, 17.05], [1.25, 3.61, 20.4], [2.51, 2.89, 20.4], [2.47, 2.88, 23.87], [1.24, 3.61, 23.65], [0.02, 5.78, 7.12], [1.27, 5.06, 7.12], [1.24, 5.05, 10.45], [-0.01, 5.77, 10.45], [0.0, 5.78, 13.82], [1.25, 5.06, 13.82], [1.25, 5.06, 17.05], [0.0, 5.78, 17.05], [0.0, 5.77, 20.39], [1.25, 5.05, 20.39], [1.23, 5.06, 23.65], [-0.03, 5.78, 23.54], [5.02, 1.44, 7.12], [6.27, 0.72, 7.12], [6.25, 0.71, 10.45], [4.99, 1.44, 10.45], [5.0, 1.44, 13.82], [6.26, 0.72, 13.82], [6.26, 0.72, 17.05], [5.0, 1.44, 17.05], [5.01, 1.44, 20.39], [6.26, 0.72, 20.39], [6.23, 0.72, 23.65], [4.98, 1.45, 23.55], [3.77, 3.61, 7.12], [5.02, 2.89, 7.12], [5.0, 2.88, 10.45], [3.74, 3.6, 10.45], [3.75, 3.61, 13.82], [5.0, 2.89, 13.82], [5.0, 2.89, 17.05], [3.75, 3.61, 17.05], [3.76, 3.61, 20.4], [5.01, 2.89, 20.39], [4.99, 2.87, 23.84], [3.72, 3.57, 24.18], [2.52, 5.78, 7.12], [3.77, 5.06, 7.12], [3.74, 5.05, 10.45], [2.49, 5.77, 10.45], [2.5, 5.78, 13.82], [3.75, 5.06, 13.82], [3.75, 5.06, 17.05], [2.5, 5.78, 17.05], [2.51, 5.78, 20.39], [3.76, 5.05, 20.4], [3.7, 5.07, 24.26], [2.48, 5.78, 23.82], [3.5, 3.05, 37.68], [0.64, 2.53, 37.68], [5.73, 1.76, 37.68], [4.36, 0.38, 35.82], [1.58, 4.15, 35.82], [2.13, 1.67, 35.82], [3.5, 3.05, 33.96], [0.64, 2.53, 33.96], [5.73, 1.76, 33.96], [4.36, 0.38, 32.11], [1.58, 4.15, 32.11], [2.13, 1.67, 32.11], [3.5, 3.05, 30.25], [0.64, 2.53, 30.25], [5.73, 1.76, 30.25], [4.36, 0.38, 28.39], [1.58, 4.15, 28.39], [2.13, 1.67, 28.39], [3.5, 3.05, 26.54], [0.64, 2.53, 26.54], [5.73, 1.76, 26.54], [-2.13, 6.3, 37.68], [2.52, 5.78, 37.68], [0.1, 5.01, 37.68], [-1.27, 3.63, 35.82], [-0.29, 0.9, 35.82], [4.01, 4.92, 35.82], [-2.13, 6.3, 33.96], [2.52, 5.78, 33.96], [0.1, 5.01, 33.96], [-1.27, 3.63, 32.11], [-0.29, 0.9, 32.11], [4.01, 4.92, 32.11], [-2.13, 6.3, 30.25], [2.52, 5.78, 30.25], [0.1, 5.01, 30.25], [-1.27, 3.63, 28.39], [-0.29, 0.9, 28.39], [4.01, 4.92, 28.39], [-2.13, 6.3, 26.54], [2.52, 5.78, 26.54], [0.1, 5.01, 26.54]], "relaxed_positions_A": [[0.02, 1.44, 7.12], [1.27, 0.72, 7.12], [1.24, 0.71, 10.45], [-0.01, 1.44, 10.45], [0.0, 1.44, 13.82], [1.25, 0.72, 13.82], [1.25, 0.72, 17.05], [0.0, 1.44, 17.05], [0.0, 1.44, 20.35], [1.25, 0.72, 20.36], [1.24, 0.72, 23.62], [-0.01, 1.44, 23.57], [-1.23, 3.61, 7.12], [0.02, 2.89, 7.12], [-0.01, 2.88, 10.45], [-1.26, 3.6, 10.45], [-1.25, 3.61, 13.82], [0.0, 2.89, 13.82], [0.0, 2.89, 17.05], [-1.25, 3.61, 17.05], [-1.25, 3.61, 20.35], [0.0, 2.88, 20.35], [-0.01, 2.88, 23.57], [-1.26, 3.6, 23.57], [-2.49, 5.78, 7.12], [-1.23, 5.06, 7.12], [-1.26, 5.05, 10.45], [-2.51, 5.77, 10.45], [-2.5, 5.78, 13.82], [-1.25, 5.06, 13.82], [-1.25, 5.06, 17.05], [-2.5, 5.78, 17.05], [-2.5, 5.77, 20.35], [-1.25, 5.05, 20.35], [-1.25, 5.05, 23.6], [-2.51, 5.77, 23.69], [2.52, 1.44, 7.12], [3.77, 0.72, 7.12], [3.74, 0.71, 10.45], [2.49, 1.44, 10.45], [2.5, 1.44, 13.82], [3.75, 0.72, 13.82], [3.75, 0.72, 17.05], [2.5, 1.44, 17.05], [2.5, 1.44, 20.35], [3.76, 0.72, 20.35], [3.75, 0.71, 23.55], [2.5, 1.44, 23.62], [1.27, 3.61, 7.12], [2.52, 2.89, 7.12], [2.49, 2.88, 10.45], [1.24, 3.6, 10.45], [1.25, 3.61, 13.82], [2.5, 2.89, 13.82], [2.5, 2.89, 17.05], [1.25, 3.61, 17.05], [1.25, 3.61, 20.35], [2.5, 2.88, 20.36], [2.49, 2.88, 23.63], [1.24, 3.6, 23.57], [0.02, 5.78, 7.12], [1.27, 5.06, 7.12], [1.24, 5.05, 10.45], [-0.01, 5.77, 10.45], [0.0, 5.78, 13.82], [1.25, 5.06, 13.82], [1.25, 5.06, 17.05], [0.0, 5.78, 17.05], [0.0, 5.77, 20.35], [1.25, 5.05, 20.35], [1.24, 5.05, 23.57], [-0.01, 5.77, 23.51], [5.02, 1.44, 7.12], [6.27, 0.72, 7.12], [6.25, 0.71, 10.45], [4.99, 1.44, 10.45], [5.0, 1.44, 13.82], [6.26, 0.72, 13.82], [6.26, 0.72, 17.05], [5.0, 1.44, 17.05], [5.01, 1.44, 20.35], [6.26, 0.72, 20.35], [6.25, 0.72, 23.57], [4.99, 1.44, 23.51], [3.77, 3.61, 7.12], [5.02, 2.89, 7.12], [5.0, 2.88, 10.45], [3.74, 3.6, 10.45], [3.75, 3.61, 13.82], [5.0, 2.89, 13.82], [5.0, 2.89, 17.05], [3.75, 3.61, 17.05], [3.76, 3.61, 20.35], [5.01, 2.88, 20.35], [5.0, 2.88, 23.6], [3.75, 3.6, 23.7], [2.52, 5.78, 7.12], [3.77, 5.06, 7.12], [3.74, 5.05, 10.45], [2.49, 5.77, 10.45], [2.5, 5.78, 13.82], [3.75, 5.06, 13.82], [3.75, 5.06, 17.05], [2.5, 5.78, 17.05], [2.5, 5.77, 20.35], [3.76, 5.05, 20.36], [3.74, 5.05, 23.69], [2.49, 5.77, 23.61], [3.47, 3.06, 37.82], [0.62, 2.54, 37.82], [5.7, 1.77, 37.82], [4.34, 0.39, 35.96], [1.56, 4.17, 35.96], [2.11, 1.68, 35.96], [3.47, 3.06, 34.11], [0.62, 2.54, 34.11], [5.7, 1.77, 34.11], [4.34, 0.39, 32.25], [1.56, 4.17, 32.25], [2.11, 1.68, 32.25], [3.49, 3.03, 30.39], [0.65, 2.52, 30.37], [5.69, 1.79, 30.41], [4.34, 0.39, 28.44], [1.55, 4.18, 28.62], [2.13, 1.67, 28.4], [3.66, 3.16, 26.88], [0.5, 2.61, 26.92], [5.77, 1.73, 26.69], [-2.16, 6.31, 37.82], [2.5, 5.79, 37.82], [0.07, 5.02, 37.82], [-1.29, 3.65, 35.96], [-0.32, 0.92, 35.96], [3.98, 4.93, 35.96], [-2.16, 6.31, 34.11], [2.5, 5.79, 34.11], [0.07, 5.02, 34.11], [-1.29, 3.65, 32.25], [-0.32, 0.92, 32.25], [3.98, 4.93, 32.25], [-2.12, 6.32, 30.39], [2.45, 5.82, 30.43], [0.05, 5.02, 30.41], [-1.32, 3.66, 28.51], [-0.33, 0.92, 28.62], [3.97, 4.94, 28.65], [-2.15, 6.11, 26.88], [2.51, 5.79, 26.83], [0.14, 4.99, 26.7]], "largest_force_eV_per_A": 0.054}, "run_times": ["structure search with the learned potential PET-MAD and D3 (150 atoms): 575 s on 16 vCPUs (AMD EPYC).", "r²SCAN+rVV10 potentials and edges of a bulk crystal in our DFT code (4 atoms): 3 s on 16 vCPUs (AMD EPYC).", "HSE06 band edges of a bulk crystal in our DFT code (4 atoms): 4 s on 16 vCPUs (AMD EPYC).", "r²SCAN+rVV10 relaxation of a slab in our DFT code, 4 runs (42 to 150 atoms): 50 to 3,944 s each on 16 vCPUs (Intel Xeon).", "r²SCAN+rVV10 single point of a slab in our DFT code (150 atoms): 481 s on 60 vCPUs (Intel Xeon).", "r²SCAN+rVV10 single point of a slab in our DFT code, 2 runs (42 to 108 atoms): 126 to 219 s each on 16 vCPUs (Intel Xeon)."]}